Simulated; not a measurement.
{"property": "ideal shear strength", "host": "TiAl3", "host_structure": "D0₂₂", "load": "shear on (0 0 1) along [0 1 0]", "series": ["Ideal strengths of D0₂₂ TiAl3", "The ideal strength of D0₂₂ crystals in shear on (0 0 1) along [0 1 0]"], "definition": "The crystal's (0 0 1) planes, whose normal is z, are sheared evenly towards [0 1 0], which is x, with its atoms and the other five stresses relaxed. The ideal strength is the first peak of the true stress against the engineering strain, along a path that keeps the cell's periodicity and the symmetry that the load leaves. It is an upper bound for a crystal with no defects, and real ones usually fail far below it.", "method": "r²SCAN, PBEsol and RPBE each relaxed the crystal and followed its own path, in VASP 6.6.1 (a patched build), in a cell of 4 atoms with 3,087 k-points and Methfessel–Paxton smearing of 0.2 eV. All values are from plane waves to 600 eV and the PAW datasets Ti_sv_GW and Al. Stresses were corrected for the basis's Pulay stress. An optimiser of ours relaxed whatever the load's symmetry leaves free, until what was left should change the stress by about 1% or 0.02 GPa, though a point, even the peak, can be some 6% high where the crystal is about to give way. The highest point was then nudged, within that symmetry, and relaxed again more tightly. A fall of under 2% or 0.12 GPa isn't counted as a peak. The peak is the highest calculated point, so its strain can be off by half a step, and its stress can be about 2% low. The runs had no spin, and at the highest stress a start from parallel moments found no lower state. r²SCAN's path was tested near its highest stress, and further back if it was unstable there. The test took the phonons by finite displacements (Phonopy), at the 8 wavevectors of a supercell of 32 atoms with 120 k-points, and long waves in every direction from the elastic constants under that stress. It misses instabilities at other wavevectors, and any that has healed by that strain. Wavevectors are in the conventional cell's reciprocal vectors. There is no spin–orbit coupling, zero-point motion or temperature.", "known_errors": "On the cases calculated so far, the main method missed its check against published measurements, most of them taken from abstracts or at second hand: a crystal's lowest limit in shear differed from the stress at an indenter's first pop-in by 38% (1.9 GPa) at the median of 22 crystals, and was the higher in 12, and the order was right in 83% of the pairs whose measurements differ by over 30%. In a sample of cases, a finer k-mesh with less smearing moved most peaks by under 1%, but several metals' by up to 7%. Where a curve pauses, the mesh can also decide whether that pause counts as the first peak, and so change the value severalfold. Single points in a second code, our DFT code, on the same structures gave most peak stresses within 2%, and all over 1 GPa within 6%. A metal's first slope is less certain than its peak. ", "peak_stress_GPa": {"r2SCAN": 17.0, "PBEsol": 15.8, "RPBE": 14.1}, "agreement": "The methods span 2.9 GPa, or 19% of their mean size.", "strain_at_the_peak_percent": {"r2SCAN": 22.8, "PBEsol": 22.8, "RPBE": 22.8}, "how_the_path_ends": {"r2SCAN, PBEsol and RPBE": "The stress passes through a smooth peak."}, "earlier_instability": "In r²SCAN no tested phonon or long wave is clearly unstable at a strain of 21.0%, where the stress is 98% of its highest.", "peak_stress_over_modulus_under_this_load_r2SCAN": 0.161, "unstrained_crystal": {"space_group": "I4/mmm (139)", "conventional_cell_to_which_the_indices_refer": {"r2SCAN": {"a_ang": 3.821, "c_ang": 8.559}, "PBEsol": {"a_ang": 3.817, "c_ang": 8.558}, "RPBE": {"a_ang": 3.872, "c_ang": 8.676}}, "modulus_under_this_load_from_the_elastic_constants_r2SCAN_GPa": 105, "the_same_from_a_parabola_through_the_path's_first_three_points_r2SCAN_GPa": 105, "structure_r2SCAN": {"cell_ang": [[1.911, 1.911, 4.28], [-1.911, -1.911, 4.28], [1.911, -1.911, -4.28]], "atoms_ang": ["Ti 0.000 0.000 0.000", "Al 0.000 0.000 4.280", "Al 1.911 0.000 2.140", "Al 0.000 -1.911 2.140"]}}, "path_r2SCAN": {"columns": ["strain_percent", "stress_GPa", "energy_meV_per_atom", "volume_change_percent", "strain_along_z_percent", "the_Ti–Al_bond_that_stretches_most_ang"], "rows": ["0.0 | 0.0 | 0.0 | 0.0 | 0.0 | 2.869", "1.4 | 1.47 | 1.0 | 0.0 | 0.0 | 2.891", "3.5 | 3.66 | 6.3 | 0.1 | 0.1 | 2.925", "7.0 | 7.18 | 24.8 | 0.5 | 0.4 | 2.988", "10.5 | 10.4 | 54.8 | 1.1 | 0.9 | 3.057", "14.0 | 13.1 | 94.6 | 1.8 | 1.7 | 3.132", "17.5 | 15.1 | 141.8 | 2.8 | 2.5 | 3.212", "21.0 | 16.6 | 194.1 | 3.9 | 3.4 | 3.297", "22.8 | 17.0 | 220.1 | 4.4 | 3.7 | 3.343", "23.6 | 16.9 | 232.4 | 4.6 | 3.9 | 3.368", "24.1 | 16.6 | 236.8 | 4.7 | 3.9 | 3.385"]}, "tests_of_stability_r2SCAN": {"columns": ["strain_percent", "lowest_phonon", "stiffness_of_the_softest_long_wave_GPa"], "rows": ["21.0 | 1.30 THz at q = (0.5, 0.5, 0) | 9.7"]}, "path_PBEsol_strain_percent_and_stress_GPa": "0.0 0.0; 1.4 1.38; 3.5 3.43; 7.0 6.73; 10.5 9.73; 14.0 12.2; 17.5 14.2; 21.0 15.5; 22.8 15.8; 23.6 15.5", "path_RPBE_strain_percent_and_stress_GPa": "0.0 0.0; 1.4 1.24; 3.5 3.09; 7.0 6.07; 10.5 8.76; 14.0 11.0; 17.5 12.7; 21.0 13.9; 22.8 14.1; 23.2 14.0; 23.6 13.9; 24.1 13.9", "at_the_highest_stress_r2SCAN": {"space_group": "C2/m (12)", "stresses_xx_yy_zz_yz_xz_xy_GPa_tension_positive": [0.0, 0.01, -0.01, 0.0, 17.0, 0.0], "bonds_in_the_cell_with_their_lengths_unstrained_and_here_ang": ["2 Ti–Al: 2.87 to 3.34", "2 Al–Al: 2.87 to 3.28", "4 Al–Al: 2.87 to 2.95", "2 Al–Al: 2.70 to 2.77", "4 Ti–Al: 2.87 to 2.93", "4 Ti–Al: 2.70 to 2.71", "2 Al–Al: 2.70 to 2.66", "2 Al–Al: 2.87 to 2.68", "2 Ti–Al: 2.87 to 2.66"], "structure": {"cell_ang": [[2.942, 1.866, 4.44], [-0.995, -1.866, 4.44], [0.995, -1.866, -4.44]], "atoms_ang": ["Ti 0.000 0.000 0.000", "Al 0.974 0.000 4.440", "Al 2.492 0.000 2.229", "Al 0.450 -1.866 2.212"]}}, "run_times": ["r²SCAN relaxation of the crystal, in VASP (4 atoms): 1,099 s on 16 vCPUs (AMD EPYC).", "r²SCAN relaxations along the path, in VASP, 4 runs (4 atoms): 1,209 to 2,782 s each on 16 vCPUs (AMD EPYC, Intel Xeon).", "r²SCAN single point at the peak, and a trial of moments, in VASP (4 atoms): 1,077 s on 16 vCPUs (AMD EPYC).", "r²SCAN phonons and stiffness of the unstrained crystal, in VASP (32 atoms): 3,441 s on 32 vCPUs (AMD EPYC).", "r²SCAN phonons and stiffness of the strained crystal, in VASP (32 atoms): 5,846 s on 32 vCPUs (AMD EPYC).", "PBEsol relaxation of the crystal, in VASP (4 atoms): 74 s on 16 vCPUs (AMD EPYC).", "PBEsol relaxations along the path, in VASP, 2 runs (4 atoms): 1,197 to 1,288 s each on 16 vCPUs (AMD EPYC).", "RPBE relaxation of the crystal, in VASP (4 atoms): 87 s on 16 vCPUs (AMD EPYC).", "RPBE relaxations along the path, in VASP, 2 runs (4 atoms): 982 to 1,772 s each on 16 vCPUs (AMD EPYC, Intel Xeon)."]}